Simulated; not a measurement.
{"formula": "Ba4Nb2TeO12", "space_group": "R3m", "property": "elastic stiffness", "method": {"name": "r²SCAN, from the stresses under strains of about 1% with the atoms relaxed, at 0 K", "program": "dft", "known_error": "In our tests of r²SCAN on semiconductors and insulators without moments, the bulk modulus was typically 6% from the measured one (167 crystals), and the shear modulus 4%, mostly too high (57)."}, "notes": ["The constants are the independent ones, in Voigt's notation, with x along a and y in the plane of a and b.", "The first three moduli are a polycrystal's, as Hill's means of Reuss's and Voigt's bounds, and they give the sound speeds and the Debye temperature. The hydrostatic bulk modulus is a single crystal's, in the limit of zero pressure. The minimum conductivity is Cahill's estimate of what vibrations alone would carry in the same solid fully disordered, at high temperature, and isn't the crystal's.", "An elastically stable crystal can still have unstable vibrations.", "The values leave out spin–orbit coupling.", "The remaining notes are on the crystal's structure and ground state.", "In a wide-gap oxide of Ti, V, Nb, Ta, Mo or W, the gap in r²SCAN is typically 0 to 15% below the measured edge of absorption, by our tests."], "structure": {"cell": {"a": 5.793, "c": 28.393}, "sites": [["Ba", "3a", 0, 0, 0], ["Ba", "3a", 0, 0, 0.1478], ["Ba", "3a", 0, 0, 0.4228], ["Ba", "3a", 0, 0, 0.576], ["Nb", "3a", 0, 0, 0.2854], ["Nb", "3a", 0, 0, 0.8642], ["Te", "3a", 0, 0, 0.7063], ["O", "9b", 0.161, 0.839, 0.7402], ["O", "9b", 0.1695, 0.8305, 0.5023], ["O", "9b", 0.1711, 0.8289, 0.9172], ["O", "9b", 0.1721, 0.8279, 0.3299]], "relaxed_in": "r²SCAN", "starting_structure": "a guess, made by putting other elements into another crystal's structure, and relaxing or resizing it with learned potentials"}, "values": {"bulk_modulus_GPa": 109, "shear_modulus_GPa": 56.7, "young_modulus_GPa": 145, "poisson_ratio": 0.28, "elastically_stable": true, "elastic_constants_GPa": {"C11": 217, "C12": 75.2, "C13": 60.0, "C33": 166, "C44": 47.4, "C14": 18.1}, "density_g_per_cm3": 6.37, "hydrostatic_bulk_modulus_GPa": 108, "bulk_modulus_bounds_GPa": [108, 110], "shear_modulus_bounds_GPa": [53.2, 60.2], "universal_anisotropy_index": 0.68, "bulk_over_shear_modulus": 1.92, "young_moduli_along_x_y_z_GPa": [169, 169, 141], "linear_compressibilities_along_x_y_z_per_TPa": [2.56, 2.56, 4.17], "longitudinal_sound_speed_km_per_s": 5.38, "transverse_sound_speed_km_per_s": 2.98, "mean_sound_speed_km_per_s": 3.32, "debye_temperature_K": 406, "minimum_lattice_thermal_conductivity_W_per_m_K": 1.1}, "ground_state": {"method": "r²SCAN", "program": "dft", "energy_above_hull_meV_per_atom": 1, "magnetic_order": "none"}, "run_times": {"this_property": ["r²SCAN relaxation in a fixed cell for the elastic constants, 5 runs (19 atoms, 64 k-points): from 12 s (4 steps) to 36 s (7 steps) on 16 vCPUs (AMD EPYC), summing to 2.2 min."]}}